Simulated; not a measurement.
{"formula": "Ba(AsF6)2", "space_group": "P1", "property": "orbital make-up of the electronic states", "method": {"name": "r²SCAN+rVV10, with Löwdin's projections of the states", "program": "our DFT code", "known_error": "In our tests on 61 crystals, our DFT code and VASP agreed within 0.05 eV on a centre and 1 point on a share nine times in ten, but another choice of orbitals often changes a share by 10 to 60% of itself, and typically moves a centre by 0.1 eV, or by 0.3 for an early metal's d and 0.7 for a metal's p."}, "notes": ["Our DFT code projects the states on free atoms' orbitals, made orthogonal by Löwdin's method, and our own script averages over energy, so counts and shares are approximate.", "A shell's centre is the mean energy of the middle 80% of its filled states, over all its element's atoms, and its marks are the means around their 10% and 90% points. Its count includes its share of the bonds, so a formally empty shell has one too.", "What a shell has below the lowest energy that is counted, as in the 2s bands of N, O and F, is left out, so its count can be short.", "Energies are from the valence-band top, and states are counted down to −12 eV, or −17 for Ba 5p and As 4s. A shell may have gaps between its marks, so its centre is a mean and needn't be a level. Weight in a distant band can pull a mark far out, and the centre too.", "The shares of the highest filled and the lowest empty state are means over any states that are degenerate with them. Those within 0.3 eV can differ, since a flatter band nearby can outweigh that state.", "The rest of the states lies in shells that aren't named, such as most elements' outer s, or in no orbital, as between the atoms. Most metals' empty p shells aren't projected on, so their neighbours' counts and shares take in part of that weight.", "The empty d shell of Ba is projected on for the shares, and not for the counts.", "The d shell of Ba is wide enough to take in part of the neighbours' states, so its weight in the filled states can be too high.", "These states are calculated without spin–orbit coupling, which would split Ba 5p.", "The remaining notes are on the crystal's structure and ground state.", "The gap of a halide in r²SCAN+rVV10 is typically 25 to 35% too narrow, by our tests."], "structure": {"cell": {"a": 4.907, "b": 5.307, "c": 9.556, "alpha": 76.6, "beta": 74.54, "gamma": 62.52}, "sites": [["Ba", "1a", 0, 0, 0], ["As", "1a", 0.4859, 0.5433, 0.2646], ["As", "1a", 0.9002, 0.6747, 0.7371], ["F", "1a", 0.0508, 0.512, 0.9065], ["F", "1a", 0.1001, 0.8836, 0.7138], ["F", "1a", 0.0845, 0.7476, 0.2861], ["F", "1a", 0.2105, 0.407, 0.652], ["F", "1a", 0.4546, 0.4612, 0.0965], ["F", "1a", 0.4509, 0.2412, 0.3538], ["F", "1a", 0.5191, 0.8523, 0.1496], ["F", "1a", 0.5228, 0.6446, 0.4104], ["F", "1a", 0.5892, 0.9331, 0.8489], ["F", "1a", 0.6913, 0.4653, 0.7942], ["F", "1a", 0.7356, 0.8453, 0.5885], ["F", "1a", 0.8889, 0.3548, 0.2093]], "relaxed_in": "r²SCAN+rVV10", "starting_structure": "a guess, made by putting other elements into another crystal's structure, and relaxing or resizing it with learned potentials"}, "values": {"filled_shells": {"Ba 5p": {"electrons_per_atom": 6.0, "centre_eV": -8.49, "lower_mark_eV": -8.8, "upper_mark_eV": -6.9}, "As 4s": {"electrons_per_atom": 0.6, "centre_eV": -8.22, "lower_mark_eV": -8.7, "upper_mark_eV": -7.9}, "As 4p": {"electrons_per_atom": 0.9, "centre_eV": -4.46, "lower_mark_eV": -4.6, "upper_mark_eV": -3.6}, "F 2p": {"electrons_per_atom": 5.6, "centre_eV": -1.69, "lower_mark_eV": -4.7, "upper_mark_eV": -0.2}}, "shares_within_0.3_eV_of_the_valence_band_top_percent": {"F 2p": 99}, "shares_within_0.3_eV_of_the_conduction_band_bottom_percent": {"As 4s": 39, "F 2p": 35, "Ba 5d": 1, "the rest": 25}, "shares_of_the_highest_filled_state_percent": {"F 2p": 100}, "shares_of_the_lowest_empty_state_percent": {"As 4s": 36, "F 2p": 32, "Ba 5d": 1, "the rest": 30}}, "ground_state": {"method": "r²SCAN+rVV10", "program": "our DFT code", "energy_above_hull_meV_per_atom": 0, "magnetic_order": "none"}, "notes_on_the_results": {"notes": ["The highest energy at which Ba 5p holds most of the states is −8.42 eV, with no empty range between that and the next filled states."]}, "run_times": {"this_property": ["Our DFT code, r²SCAN+rVV10 single point with density of states, 2 runs (15 atoms, 108 k-points, 936-point k-mesh for the density of states): 71 to 74 s each on 16 vCPUs (AMD EPYC).", "Of these, the runs added for the analysis of the shells (methods run: r²SCAN+rVV10) used 20 vCPU-minutes.", "Of these, the runs added for the analysis of the band edges (methods run: r²SCAN+rVV10) used 19 vCPU-minutes.", "A calculation may also rest on runs that weren't added for it."]}}